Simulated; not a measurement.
{"what": "Reduction of Cr(VI) with 1 × chloride, at a net charge of −2, to Cr(III), with a proton for each electron", "ligand": {"name": "chloride", "as_a_neutral_molecule": "HCl", "SMILES_without_its_movable_protons,_and_with_its_donors_numbered": "[Cl-:1]"}, "about": "An equilibrium in water at 25 °C and infinite dilution, of the sort that decides what wet etches, cleans and polishes dissolve and keep in solution. A complex here has one central atom, and is given in its lowest form found, with whatever number of bound waters that has. Ions and ligands are crossed to fill series, so many of these species would really precipitate, polymerise or react further, or form too slowly to be seen, and none of that is considered.", "series": ["Reduction of M(VI) with 1 × chloride, at a net charge of −2, to M(III), with a proton for each electron", "Reduction of Cr(VI) with 1 × L, at a net charge of −2, to Cr(III), with a proton for each electron", "Reduction of Cr(VI) with n × chloride, at a net charge of −2, to Cr(III), with a proton for each electron", "Reduction of Cr(VI) with 1 × chloride, at a net charge of q, to Cr(III), with a proton for each electron"], "method": "The learned potential OrbMol-v2, with a cheap continuum and corrections from DFT, searched the number of bound waters, the donors, the protons' places, the shape and the conformation. The lowest forms were then relaxed in B3LYP-D4 by PySCF, in C-PCM water with SMD's radii, with def2-SVP on H to F, def2-TZVP on heavier atoms (less the main groups' f functions), and diffuse functions on N, chalcogens and halogens.", "no_result": "No stable form of Cr(VI) with 1 × chloride, at a net charge of −2, was found. As DFT relaxed it: in 13 attempts, a ligand came off the centre. That doesn't show that there is none.", "run_times": ["a search by a learned potential (OrbMol-v2, with a cheap continuum), with single points and forces by B3LYP-D4 in C-PCM water in PySCF, 2 runs (10 to 13 atoms): 65 to 159 s each on 8 vCPUs (AMD EPYC, Intel Xeon).", "relaxation of the likeliest forms by B3LYP-D4 in C-PCM water, in PySCF, 4 runs (10 to 13 atoms): 139 to 697 s each on 8 vCPUs (AMD EPYC).", "a search by a learned potential (OrbMol-v2, with a cheap continuum and a closed-shell stand-in for the centre), with single points and forces by B3LYP-D4 in C-PCM water in PySCF, 2 runs (10 to 13 atoms): 68 to 154 s each on 8 vCPUs (AMD EPYC, Intel Xeon).", "a search by a learned potential (OrbMol-v2, with a cheap continuum), with single points by B3LYP-D4 in C-PCM water in PySCF (3 atoms): 18 s on 8 vCPUs (AMD EPYC).", "relaxation of the likeliest forms by B3LYP-D4 in C-PCM water, in PySCF (3 atoms): 17 s on 4 vCPUs (AMD EPYC).", "vibrations by B3LYP-D4 in C-PCM water, in PySCF, 2 runs (2 to 3 atoms): 5 to 7 s each on 4 vCPUs (AMD EPYC).", "def2-TZVPD single points in PySCF, in four functionals in SMD water, and in ωB97M-V also in C-PCM and a vacuum, 5 runs (2 to 13 atoms): 5 to 335 s each on 4 vCPUs (AMD EPYC).", "vibrations by B3LYP-D4 in C-PCM water, in PySCF, 2 runs (10 to 13 atoms): 101 to 254 s each on 16 vCPUs (AMD EPYC, Intel Xeon).", "a search of outer waters by a learned potential (OrbMol-v2, with a cheap continuum) (49 atoms): 1,069 s on 32 vCPUs (AMD EPYC).", "relaxation with outer waters by B3LYP-D4 in C-PCM water, in PySCF, 2 runs (49 atoms): 919 to 1,588 s each on 16 vCPUs (AMD EPYC, Intel Xeon).", "a search of outer waters by a learned potential (OrbMol-v2, with a cheap continuum), with a closed-shell stand-in for the centre (49 atoms): 1,477 s on 32 vCPUs (AMD EPYC).", "vibrations with outer waters by B3LYP-D4 in C-PCM water, in PySCF, 3 runs (49 atoms): 1,323 to 2,059 s each on 32 vCPUs (AMD EPYC).", "def2-TZVPD single points in PySCF, in three functionals in SMD water (49 atoms): 1,325 s on 16 vCPUs (AMD EPYC).", "relaxation by B3LYP-D4 in C-PCM water, in PySCF (2 atoms): 17 s on 4 vCPUs (AMD EPYC)."]}